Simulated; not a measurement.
{"formula": "HfTa5Mn6", "space_group": "Cmmm", "property": "orbital make-up of the electronic states", "method": {"name": "r²SCAN, with Löwdin's projections of the states", "program": "our DFT code", "known_error": "In our tests on 61 crystals, our DFT code and VASP agreed within 0.05 eV on a centre and 1 point on a share nine times in ten, but another choice of orbitals often changes a share by 10 to 60% of itself, and typically moves a centre by 0.1 eV, or by 0.3 for an early metal's d and 0.7 for a metal's p."}, "notes": ["Our DFT code projects the states on free atoms' orbitals, made orthogonal by Löwdin's method, and our own script averages over energy, so counts and shares are approximate.", "A shell's centre is the mean energy of the middle 80% of its filled states, over all its element's atoms, and its marks are the means around their 10% and 90% points. Its count includes its share of the bonds, so a formally empty shell has one too.", "Energies are from the Fermi level, and states are counted down to −12 eV, or −17 for Hf 5d and Ta 5d. A shell may have gaps between its marks, so its centre is a mean and needn't be a level. Weight in a distant band can pull a mark far out, and the centre too.", "Densities of states are of both spins, and are converged to about 5%, except beside narrow peaks and in dips. Those at the Fermi level are averaged over about 0.1 eV, so beside a steep edge they take in its tail.", "The rest of the states lies in shells that aren't named, such as most elements' outer s, or in no orbital, as between the atoms. Most metals' empty p shells aren't projected on, so their neighbours' counts and shares take in part of that weight.", "These states are calculated without spin–orbit coupling, which would split Hf 5d and Ta 5d."], "values": {"filled_shells": {"Hf 5d": {"electrons_per_atom": 3.2, "centre_eV": -2.3, "lower_mark_eV": -4.3, "upper_mark_eV": -0.8}, "Ta 5d": {"electrons_per_atom": 4.0, "centre_eV": -2.51, "lower_mark_eV": -4.3, "upper_mark_eV": -1.0}, "Mn 3d": {"electrons_per_atom": 6.0, "centre_eV": -1.54, "lower_mark_eV": -3.3, "upper_mark_eV": -0.5}}, "states_at_the_fermi_level_per_eV_per_atom": 0.37, "mean_states_per_eV_per_atom_in_ranges_from_the_fermi_level": {"−1.5 to 0 eV": 1.52, "−0.3 to 0 eV": 0.8, "0 to 0.3 eV": 0.22, "0 to 1.5 eV": 0.47}, "shares_at_the_fermi_level_percent": {"Mn 3d": 62, "Ta 5d": 14, "Hf 5d": 3, "the rest": 21}, "states_at_the_fermi_level_per_eV_per_atom_of_its_element": {"Hf 5d": 0.13, "Ta 5d": 0.13, "Mn 3d": 0.46}}, "structure": {"cell": {"a": 4.323, "b": 12.968, "c": 6.122}, "sites": [["Hf", "2a", 0, 0, 0], ["Ta", "2d", 0, 0, 0.5], ["Ta", "4i", 0, 0.3325, 0], ["Ta", "4j", 0, 0.3333, 0.5], ["Mn", "4l", 0, 0.5, 0.255], ["Mn", "8n", 0, 0.1689, 0.2525]], "relaxed_in": "r²SCAN", "starting_structure": "a guess, made by putting other elements into another crystal's structure, and relaxing or resizing it with learned potentials"}, "ground_state": {"method": "r²SCAN", "program": "our DFT code", "energy_above_hull_meV_per_atom": 31, "magnetic_order": "none"}, "notes_on_the_results": {"notes": ["Within 1.5 eV of the Fermi level the density of states, per eV and atom and averaged over about 0.1 eV, is highest (2.61) at the upper end of that range. Within 1.5 eV of the Fermi level it is lowest (0.18) at +0.25 eV."]}, "run_times": {"this_property": ["Our DFT code, r²SCAN single point with density of states (12 atoms, 486 k-points, 2,816-point k-mesh for the density of states): 57 s on 16 vCPUs (Intel Xeon)."]}}